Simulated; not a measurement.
{"subject": "Diffusion of H along the (21-31) twin boundary of Ru (hcp)", "series": ["Solutes and the host's own atoms diffusing along the (21-31) twin boundary of Ru (hcp), in which the moving element changes", "Diffusion of H along grain boundaries of Ru (hcp), in which the boundary changes", "Diffusion of H along the (21-31) twin boundary of metals, in which the host changes"], "method": "Plane-wave PAW r²SCAN, at a cutoff of 510 eV, with no spin–orbit coupling, zero-point energy, tunnelling or entropy. The periodic cell has 168 sites and one defect, 8.9 Å from its images. Its size is fixed, as are the atoms at its second boundary, 12.4 Å away. The perfect crystal's cell has 96 sites, and meshes that are about as dense. A learned potential proposed the defect's forms and the hops between them, some of several atoms at once, within about 4.5 Å of the boundary. An optimiser of ours then relaxed on r²SCAN's forces the forms that might be lowest, and the forms and saddles of the lowest routes, aiming at 0.03 eV/Å, on 4 k-points and with a Gaussian smearing of 0.25 eV. Those runs had no spin. Hops in which atoms pass from site to site in a ring round the cell were left out. Each relaxed hop was traced from end to end, in steps that move no atom by more than about 0.7 Å, so a short one may have no points but its ends and its top. No frequencies were calculated. Each energy is a single point on 25 k-points, with a search for lower electronic states, extrapolated from a smearing of 0.15 eV. There the program solves a few k-points and interpolates to the rest, and the search's trials take a coarser mesh. The other methods are such single points on r²SCAN's deciding structures, on 25 k-points, scaled to their own volume of Ru: PBEsol (480 eV, lengths × 0.9954) and RPBE (480 eV, lengths × 1.0116). Lengths, charges and moments are r²SCAN's. A route is a chain of hops that carries H on without end, at least partly along the named direction, and its migration barrier is its highest point over that defect's lowest form. Each activation energy counts from the lowest state in its own cell, so where the boundary binds the mover it can have a higher one than the crystal and still carry more. An activation energy adds the cost of forming that defect from the lowest state of H in the same cell, with the host's atoms taken from or given to the perfect crystal. H was made to travel only as an interstitial.", "known_errors": "In random cases without a gap, a second search, twice as hard and on another potential, changed the easiest direction's value by 0.03 eV on average (2% of the mean value), and by over 0.1 eV in 4 of 32, and the other direction's by 0.02 eV on average (1% of the mean value), and by over 0.1 eV in 3 of 32. In tests, mostly of metals' grain boundaries, a new search in a cell of about twice the area changed the easiest direction's value by 0.15 eV on average (8% of the mean value), and by over 0.1 eV in 7 of 12, and the other direction's by 0.13 eV on average (6% of the mean value), and by over 0.1 eV in 3 of 11. One ordered boundary or interface at 0 K isn't a real one, which is more disordered and has many routes.", "lab_check": "This sort missed its lab check, of activation energies in metals. Differences between guests in one metal were off by 0.41 eV, or 148% of their measured size. Differences between metals' self-diffusion were off by 0.50 eV, or 54% of their measured size. Most guests' measurements are of the triple product, which includes segregation, and were compared with the route's top over the guest in the perfect crystal. The median of three of our higher-energy boundaries stood for a polycrystal. Each was taken in its easiest direction, though a real polycrystal needs the harder ones too.", "clean_boundary": {"method": "r²SCAN", "crystal": "hcp", "disorientation_deg": 31.92, "energy_J_m2": 1.965, "excess_volume_A": 0.3, "work_of_separation_J_m2": 5.08, "roomiest_hole_radius_A": 2.09, "roomiest_hole_radius_in_the_bulk_A": 1.89, "repeat_in_coincidence_cells": 1, "found_by": "A search of 1,665 trials on interatomic potentials, ranked by the learned PET-MAD, varied the grains' slide, the boundary's number of atoms and its repeat, at the crystal's composition. r²SCAN relaxed the lowest candidates, and this is the lowest of those that ended soundly, or the simplest that ties with it."}, "in_the_perfect_crystal": [{"defect": "H on a site", "searched": {"PET-MAD": {"starts": 5, "forms": 1}, "r²SCAN": {"forms": 1}}, "forms": [{"form": "A", "H": {"neighbours_A": {"Ru": [1.92, 1.93, 1.98, 1.98, 2.4]}, "next_atom_beyond_those_A": 3.05, "Voronoi_volume_A3": 11.5, "from_the_nearest_Ru_site_A": 1.4, "Bader_charge_e": -0.18}, "over_the_lowest_form_eV": {"r²SCAN": 0.0}}], "lowest_form_over_the_lowest_state_of_H_here_eV": {"r²SCAN": 2.39, "PBEsol": 2.6, "RPBE": 2.27}}, {"defect": "H as an interstitial", "searched": {"PET-MAD": {"starts": 23, "forms": 2, "paths": 16}, "r²SCAN": {"forms": 1, "paths": 1}}, "forms": [{"form": "A", "H": {"neighbours_A": {"Ru": [1.93, 1.93, 1.93, 1.93, 1.93, 1.93]}, "next_atom_beyond_those_A": 3.31, "Voronoi_volume_A3": 7.2, "Bader_charge_e": -0.23}, "over_the_lowest_form_eV": {"r²SCAN": 0.0}}], "lowest_form_over_the_lowest_state_of_H_here_eV": {"r²SCAN": 0.0, "PBEsol": 0.0, "RPBE": 0.0}, "main_hops": [{"hop": 1, "between_forms": ["A", "A"], "atoms_that_move_A": [["H", 2.13]], "H_at_the_top": {"neighbours_A": {"Ru": [1.67, 1.67, 1.67]}, "next_atom_beyond_those_A": 2.65, "Voronoi_volume_A3": 8.2, "Bader_charge_e": -0.23}, "top_over_its_two_ends_eV": {"r²SCAN": [0.52, 0.52]}, "top_over_the_lowest_form_eV": {"r²SCAN": 0.52}}], "lowest_route_in_any_direction": {"hops_in_a_repeat": 2, "repeat_A": 4.26, "highest_hop": 1, "migration_barrier_eV": {"r²SCAN": 0.52, "PBEsol": 0.58, "RPBE": 0.49}}}], "at_the_boundary": [{"defect": "H on a site", "searched": {"PET-MAD": {"starts": 36, "forms": 20}, "r²SCAN": {"forms": 1}}, "forms": [{"form": "A", "H": {"height_A": 0.56, "neighbours_A": {"Ru": [1.83, 1.84, 1.92]}, "next_atom_beyond_those_A": 2.84, "Voronoi_volume_A3": 12.7, "from_the_nearest_Ru_site_A": 1.14, "Bader_charge_e": -0.23}, "over_the_lowest_form_eV": {"r²SCAN": 0.0}}], "lowest_form_over_the_lowest_state_of_H_here_eV": {"r²SCAN": 1.31, "PBEsol": 1.43, "RPBE": 1.23}}, {"defect": "H as an interstitial", "searched": {"PET-MAD": {"starts": 134, "forms": 58, "paths": 353}, "r²SCAN": {"forms": 8, "paths": 7, "further_tops_looked_at": 8}}, "forms": [{"form": "A", "H": {"height_A": 0.16, "neighbours_A": {"Ru": [1.87, 1.89, 1.9, 2.08, 2.2]}, "next_atom_beyond_those_A": 2.74, "Voronoi_volume_A3": 9.8, "Bader_charge_e": -0.21}, "over_the_lowest_form_eV": {"r²SCAN": 0.0}}, {"form": "B", "H": {"height_A": 0.7, "neighbours_A": {"Ru": [1.89, 1.92, 1.94, 1.97]}, "next_atom_beyond_those_A": 2.56, "Voronoi_volume_A3": 10.1, "Bader_charge_e": -0.19}, "over_the_lowest_form_eV": {"r²SCAN": 0.11}}, {"form": "C", "H": {"height_A": 0.88, "neighbours_A": {"Ru": [1.82, 1.84, 1.87, 1.93, 2.09]}, "next_atom_beyond_those_A": 3.05, "Voronoi_volume_A3": 8.9, "Bader_charge_e": -0.25}, "over_the_lowest_form_eV": {"r²SCAN": 0.28}}, {"form": "D", "H": {"height_A": 0.36, "neighbours_A": {"Ru": [1.86, 1.88, 1.88, 1.91]}, "next_atom_beyond_those_A": 2.36, "Voronoi_volume_A3": 8.5, "Bader_charge_e": -0.22}, "over_the_lowest_form_eV": {"r²SCAN": 0.33}}, {"form": "E", "H": {"height_A": 1.5, "neighbours_A": {"Ru": [1.88, 1.9, 1.91, 1.93, 1.95, 2.22]}, "next_atom_beyond_those_A": 3.15, "Voronoi_volume_A3": 7.6, "Bader_charge_e": -0.23}, "over_the_lowest_form_eV": {"r²SCAN": 0.4}}, {"form": "F", "H": {"height_A": 0.13, "neighbours_A": {"Ru": [1.79, 1.85, 1.89, 1.9, 1.91]}, "next_atom_beyond_those_A": 3.0, "Voronoi_volume_A3": 8.4, "Bader_charge_e": -0.24}, "over_the_lowest_form_eV": {"r²SCAN": 0.43}}], "lowest_form_over_the_lowest_state_of_H_here_eV": {"r²SCAN": 0.0, "PBEsol": 0.0, "RPBE": 0.0}, "main_hops": [{"hop": 1, "between_forms": ["A", "B"], "atoms_that_move_A": [["H", 3.15]], "H_at_the_top": {"height_A": 0.73, "neighbours_A": {"Ru": [1.86, 1.88, 2.12, 2.19]}, "next_atom_beyond_those_A": 2.48, "Voronoi_volume_A3": 10.1, "Bader_charge_e": -0.17}, "top_over_its_two_ends_eV": {"r²SCAN": [0.14, 0.03]}, "top_over_the_lowest_form_eV": {"r²SCAN": 0.14}}, {"hop": 2, "between_forms": ["A", "B"], "atoms_that_move_A": [["H", 2.31]], "H_at_the_top": {"height_A": 0.11, "neighbours_A": {"Ru": [1.79, 1.87]}, "next_atom_beyond_those_A": 2.31, "Voronoi_volume_A3": 9.9, "Bader_charge_e": -0.16}, "top_over_its_two_ends_eV": {"r²SCAN": [0.2, 0.09]}, "top_over_the_lowest_form_eV": {"r²SCAN": 0.2}}, {"hop": 3, "between_forms": ["F", "B"], "atoms_that_move_A": [["H", 2.39]], "H_at_the_top": {"height_A": 0.13, "neighbours_A": {"Ru": [1.79, 1.85, 1.89, 1.9, 1.91]}, "next_atom_beyond_those_A": 3.0, "Voronoi_volume_A3": 8.4, "Bader_charge_e": -0.24}, "top": "Its higher end, as no barrier was found between the two.", "top_over_its_two_ends_eV": {"r²SCAN": [0.0, 0.32]}, "top_over_the_lowest_form_eV": {"r²SCAN": 0.43}}, {"hop": 4, "between_forms": ["C", "D"], "atoms_that_move_A": [["H", 1.61]], "H_at_the_top": {"height_A": 0.67, "neighbours_A": {"Ru": [1.73, 1.74, 1.75]}, "next_atom_beyond_those_A": 2.47, "Voronoi_volume_A3": 9.2, "Bader_charge_e": -0.24}, "top_over_its_two_ends_eV": {"r²SCAN": [0.23, 0.17]}, "top_over_the_lowest_form_eV": {"r²SCAN": 0.5}}, {"hop": 5, "between_forms": ["D", "E"], "atoms_that_move_A": [["H", 1.83]], "H_at_the_top": {"height_A": 0.93, "neighbours_A": {"Ru": [1.72, 1.73, 1.77]}, "next_atom_beyond_those_A": 2.49, "Voronoi_volume_A3": 9.1, "Bader_charge_e": -0.22}, "top_over_its_two_ends_eV": {"r²SCAN": [0.25, 0.18]}, "top_over_the_lowest_form_eV": {"r²SCAN": 0.58}}, {"hop": 6, "between_forms": ["E", "F"], "atoms_that_move_A": [["H", 1.8]], "H_at_the_top": {"height_A": 0.63, "neighbours_A": {"Ru": [1.71, 1.72, 1.79]}, "next_atom_beyond_those_A": 2.42, "Voronoi_volume_A3": 8.7, "Bader_charge_e": -0.22}, "top_over_its_two_ends_eV": {"r²SCAN": [0.29, 0.25]}, "top_over_the_lowest_form_eV": {"r²SCAN": 0.69}}], "lowest_route_along_[-12-1-3]": {"hops_in_a_repeat": 2, "repeat_A": {"[-12-1-3]": 5.05, "normal to [-12-1-3]": 0.0}, "highest_hop": 2, "migration_barrier_eV": {"r²SCAN": 0.2, "PBEsol": 0.13, "RPBE": 0.16}}, "lowest_route_along_the_normal_to_[-12-1-3]": {"hops_in_a_repeat": 5, "repeat_A": {"[-12-1-3]": 3.62, "normal to [-12-1-3]": 6.17}, "highest_hop": 6, "migration_barrier_eV": {"r²SCAN": 0.69, "PBEsol": 0.72, "RPBE": 0.63}}}], "result": {"in the perfect crystal": {"carried_in_r²SCAN_by": "H as an interstitial", "activation_energy_eV": {"r²SCAN": 0.52, "PBEsol": 0.58, "RPBE": 0.49}}, "along [-12-1-3]": {"carried_in_r²SCAN_by": "H as an interstitial", "activation_energy_eV": {"r²SCAN": 0.2, "PBEsol": 0.13, "RPBE": 0.16}}, "along the normal to [-12-1-3]": {"carried_in_r²SCAN_by": "H as an interstitial", "activation_energy_eV": {"r²SCAN": 0.69, "PBEsol": 0.72, "RPBE": 0.63}}, "segregation_energy_eV_negative_if_bound": {"r²SCAN": -0.42, "PBEsol": -0.42, "RPBE": -0.37}, "easiest_top_over_the_lowest_state_in_the_perfect_crystal_eV": {"r²SCAN": -0.22, "PBEsol": -0.29, "RPBE": -0.22}, "easiest_direction_less_the_perfect_crystal_eV": {"r²SCAN": -0.32, "PBEsol": -0.45, "RPBE": -0.34}, "agreement": "The methods agree on the sign. In r²SCAN, PBEsol and RPBE the activation energy is lower along the boundary. They span 0.13 eV, or 29% of the largest.", "with_the_segregation_energy_counted": {"about": "That difference plus the segregation energy is the change in the activation energy of the flux of H, while it's dilute and in equilibrium with the perfect crystal. A strongly bound one soon fills its sites, and then gains less.", "easiest_direction_less_the_perfect_crystal_eV": {"r²SCAN": -0.74, "PBEsol": -0.87, "RPBE": -0.71}, "agreement": "The methods agree on the sign. In r²SCAN, PBEsol and RPBE that flux has a lower activation energy along the boundary. They span 0.16 eV, or 18% of the largest."}, "log10_rates": {"about": "The common logarithm of (kT/h) exp(−E/kT), per second, with that activation energy as E. The prefactor is assumed, and entropies and correlation are left out, so it may be off by a few powers of ten.", "at_100_C": {"easiest direction": {"r²SCAN": 10.2, "PBEsol": 11.1, "RPBE": 10.7, "spread": 0.9}, "perfect crystal": {"r²SCAN": 5.9, "PBEsol": 5.1, "RPBE": 6.3, "spread": 1.2}}, "at_400_C": {"easiest direction": {"r²SCAN": 11.6, "PBEsol": 12.2, "RPBE": 11.9, "spread": 0.6}, "perfect crystal": {"r²SCAN": 9.3, "PBEsol": 8.8, "RPBE": 9.5, "spread": 0.7}}}}, "structures": {"of": "H as an interstitial, at the boundary, relaxed in r²SCAN", "cell_A": [[8.6692, 6.1701, 0.0], [-6.474, 6.1701, 0.0], [0.0, 0.0, 24.8674]], "boundary_at_z_A": 12.43, "symbols": "Ru Ru Ru Ru Ru Ru Ru Ru Ru Ru Ru Ru Ru Ru Ru Ru Ru Ru Ru Ru Ru Ru Ru Ru Ru Ru Ru Ru Ru Ru Ru Ru Ru Ru Ru Ru Ru Ru Ru Ru Ru Ru Ru Ru Ru Ru Ru Ru Ru Ru Ru Ru Ru Ru Ru Ru Ru Ru Ru Ru Ru Ru Ru Ru Ru Ru Ru Ru Ru Ru Ru Ru Ru Ru Ru Ru Ru Ru Ru Ru Ru Ru Ru Ru Ru Ru Ru Ru Ru Ru Ru Ru Ru Ru Ru Ru Ru Ru Ru Ru Ru Ru Ru Ru Ru Ru Ru Ru Ru Ru Ru Ru Ru Ru Ru Ru Ru Ru Ru Ru Ru Ru Ru Ru Ru Ru Ru Ru Ru Ru Ru Ru Ru Ru Ru Ru Ru Ru Ru Ru Ru Ru Ru Ru Ru Ru Ru Ru Ru Ru Ru Ru Ru Ru Ru Ru Ru Ru Ru Ru Ru Ru Ru Ru Ru Ru Ru Ru H", "lowest_form_A": [[4.06, 0.1, 0.57], [3.13, 2.56, 0.91], [-0.53, 4.72, 1.59], [0.55, 2.3, 1.69], [1.62, 5.29, 23.46], [2.69, 2.96, 23.52], [0.23, 3.25, 24.3], [1.37, 0.72, 24.65], [2.63, 6.27, 0.57], [1.7, 8.73, 0.91], [-1.96, 10.88, 1.59], [-0.88, 8.47, 1.69], [0.19, 11.46, 23.46], [1.26, 9.12, 23.52], [-1.19, 9.42, 24.3], [-0.06, 6.89, 24.65], [7.68, 6.27, 0.57], [6.75, 8.73, 0.91], [3.09, 10.88, 1.59], [4.17, 8.47, 1.69], [5.24, 11.46, 23.46], [6.31, 9.12, 23.52], [3.86, 9.42, 24.3], [4.99, 6.89, 24.65], [2.03, 4.41, 2.4], [2.36, 0.62, 2.51], [4.89, 0.36, 3.26], [3.8, 2.76, 3.48], [1.27, 2.46, 4.16], [0.18, 4.87, 4.26], [2.71, 4.58, 4.99], [3.07, 0.8, 5.14], [0.54, 0.51, 5.86], [-0.54, 2.93, 6.02], [1.99, 2.62, 6.73], [0.91, 5.04, 6.88], [3.44, 4.76, 7.63], [3.81, 0.98, 7.76], [1.27, 0.68, 8.47], [0.18, 3.1, 8.59], [2.73, 2.81, 9.28], [1.6, 5.19, 9.53], [-0.93, 4.9, 10.25], [4.51, 1.12, 10.33], [1.97, 0.89, 11.02], [0.92, 3.23, 11.08], [3.38, 2.96, 11.86], [2.25, 5.46, 12.22], [-0.4, 6.04, 13.03], [0.52, 3.59, 13.36], [4.18, 1.46, 14.07], [3.08, 3.88, 14.13], [1.6, 1.75, 14.85], [1.27, 5.54, 14.96], [-1.26, 5.81, 15.7], [-0.17, 3.41, 15.92], [2.35, 3.71, 16.6], [3.44, 1.3, 16.7], [0.92, 1.59, 17.44], [0.56, 5.37, 17.58], [3.08, 5.66, 18.3], [4.16, 3.24, 18.46], [1.63, 3.55, 19.17], [2.71, 1.13, 19.32], [0.18, 1.42, 20.07], [-0.19, 5.2, 20.2], [2.35, 5.49, 20.92], [3.43, 3.07, 21.04], [0.88, 3.37, 21.72], [2.02, 0.99, 21.97], [4.55, 1.28, 22.7], [-0.89, 5.06, 22.8], [0.6, 10.58, 2.4], [0.93, 6.79, 2.51], [3.46, 6.53, 3.26], [2.38, 8.93, 3.48], [-0.15, 8.63, 4.16], [-1.24, 11.04, 4.26], [1.28, 10.75, 4.99], [1.64, 6.97, 5.14], [-0.89, 6.68, 5.86], [-1.96, 9.1, 6.02], [0.57, 8.79, 6.73], [-0.52, 11.21, 6.88], [2.01, 10.92, 7.63], [2.38, 7.15, 7.76], [-0.15, 6.86, 8.47], [-1.24, 9.27, 8.6], [1.31, 8.98, 9.28], [0.18, 11.36, 9.53], [-2.36, 11.08, 10.26], [3.08, 7.29, 10.36], [0.57, 7.06, 11.04], [-0.49, 9.4, 11.09], [1.96, 9.09, 11.86], [0.82, 11.63, 12.22], [-1.86, 12.23, 13.01], [-0.91, 9.78, 13.35], [2.74, 7.62, 14.03], [1.66, 10.04, 14.12], [0.18, 7.92, 14.84], [-0.16, 11.72, 14.95], [-2.68, 11.98, 15.7], [-1.6, 9.58, 15.92], [0.93, 9.88, 16.6], [2.02, 7.47, 16.7], [-0.51, 7.76, 17.43], [-0.87, 11.54, 17.58], [1.66, 11.83, 18.3], [2.73, 9.41, 18.46], [0.2, 9.72, 19.17], [1.29, 7.3, 19.32], [-1.24, 7.59, 20.07], [-1.61, 11.36, 20.2], [0.92, 11.66, 20.92], [2.01, 9.24, 21.04], [-0.54, 9.54, 21.72], [0.59, 7.16, 21.97], [3.12, 7.45, 22.7], [-2.31, 11.23, 22.8], [5.65, 10.58, 2.4], [5.98, 6.79, 2.51], [8.51, 6.53, 3.26], [7.42, 8.93, 3.48], [4.9, 8.63, 4.16], [3.8, 11.04, 4.26], [6.33, 10.75, 4.99], [6.69, 6.97, 5.14], [4.16, 6.68, 5.86], [3.09, 9.1, 6.02], [5.62, 8.79, 6.73], [4.53, 11.21, 6.88], [7.06, 10.93, 7.63], [7.43, 7.15, 7.76], [4.9, 6.86, 8.48], [3.81, 9.27, 8.6], [6.36, 8.98, 9.28], [5.22, 11.36, 9.53], [2.69, 11.07, 10.26], [8.13, 7.29, 10.35], [5.62, 7.06, 11.03], [4.55, 9.4, 11.09], [7.01, 9.09, 11.86], [5.87, 11.6, 12.22], [3.18, 12.22, 13.01], [4.13, 9.77, 13.36], [7.78, 7.62, 14.03], [6.71, 10.04, 14.13], [5.22, 7.92, 14.84], [4.89, 11.71, 14.96], [2.36, 11.98, 15.7], [3.45, 9.58, 15.92], [5.98, 9.88, 16.6], [7.06, 7.47, 16.7], [4.54, 7.76, 17.43], [4.18, 11.54, 17.58], [6.7, 11.83, 18.3], [7.78, 9.41, 18.46], [5.25, 9.72, 19.17], [6.33, 7.3, 19.32], [3.81, 7.59, 20.07], [3.44, 11.37, 20.2], [5.97, 11.66, 20.92], [7.05, 9.24, 21.04], [4.5, 9.54, 21.72], [5.64, 7.16, 21.97], [8.17, 7.45, 22.7], [2.73, 11.23, 22.8], [3.77, 1.15, 12.27]], "top_of_the_easiest_route_A": [[4.06, 0.1, 0.57], [3.13, 2.56, 0.91], [-0.53, 4.72, 1.59], [0.55, 2.3, 1.69], [1.62, 5.29, 23.46], [2.69, 2.96, 23.52], [0.23, 3.25, 24.3], [1.37, 0.72, 24.65], [2.63, 6.27, 0.57], [1.7, 8.73, 0.91], [-1.96, 10.88, 1.59], [-0.88, 8.47, 1.69], [0.19, 11.46, 23.46], [1.26, 9.12, 23.52], [-1.19, 9.42, 24.3], [-0.06, 6.89, 24.65], [7.68, 6.27, 0.57], [6.75, 8.73, 0.91], [3.09, 10.88, 1.59], [4.17, 8.47, 1.69], [5.24, 11.46, 23.46], [6.31, 9.12, 23.52], [3.86, 9.42, 24.3], [4.99, 6.89, 24.65], [2.03, 4.41, 2.4], [2.36, 0.62, 2.51], [4.89, 0.36, 3.26], [3.8, 2.76, 3.48], [1.27, 2.46, 4.16], [0.18, 4.87, 4.26], [2.71, 4.58, 4.99], [3.07, 0.8, 5.14], [0.54, 0.51, 5.86], [-0.53, 2.94, 6.02], [2.0, 2.62, 6.73], [0.91, 5.04, 6.88], [3.44, 4.76, 7.63], [3.81, 0.98, 7.76], [1.28, 0.69, 8.48], [0.19, 3.1, 8.6], [2.73, 2.81, 9.28], [1.6, 5.19, 9.53], [-0.93, 4.9, 10.26], [4.5, 1.12, 10.34], [2.0, 0.89, 11.03], [0.93, 3.23, 11.08], [3.38, 2.94, 11.86], [2.23, 5.46, 12.22], [-0.42, 6.01, 13.03], [0.53, 3.56, 13.36], [4.15, 1.47, 14.03], [3.08, 3.87, 14.13], [1.6, 1.75, 14.86], [1.27, 5.53, 14.96], [-1.26, 5.81, 15.69], [-0.17, 3.41, 15.92], [2.35, 3.7, 16.6], [3.44, 1.3, 16.71], [0.92, 1.59, 17.44], [0.56, 5.37, 17.58], [3.08, 5.66, 18.3], [4.16, 3.24, 18.46], [1.63, 3.55, 19.17], [2.71, 1.13, 19.32], [0.18, 1.42, 20.07], [-0.19, 5.2, 20.2], [2.34, 5.49, 20.92], [3.43, 3.07, 21.04], [0.88, 3.37, 21.72], [2.02, 0.99, 21.97], [4.55, 1.28, 22.7], [-0.89, 5.06, 22.8], [0.6, 10.58, 2.4], [0.93, 6.79, 2.51], [3.46, 6.53, 3.26], [2.38, 8.93, 3.48], [-0.15, 8.63, 4.16], [-1.24, 11.04, 4.26], [1.28, 10.75, 4.99], [1.64, 6.98, 5.14], [-0.88, 6.68, 5.86], [-1.96, 9.11, 6.02], [0.57, 8.79, 6.73], [-0.51, 11.21, 6.88], [2.01, 10.93, 7.63], [2.38, 7.15, 7.76], [-0.15, 6.86, 8.48], [-1.24, 9.27, 8.6], [1.32, 8.98, 9.28], [0.18, 11.36, 9.53], [-2.36, 11.08, 10.26], [3.07, 7.29, 10.36], [0.57, 7.07, 11.03], [-0.49, 9.42, 11.08], [1.97, 9.1, 11.86], [0.83, 11.63, 12.22], [-1.87, 12.23, 13.0], [-0.92, 9.79, 13.35], [2.73, 7.62, 14.03], [1.65, 10.04, 14.12], [0.18, 7.92, 14.85], [-0.16, 11.71, 14.95], [-2.68, 11.98, 15.7], [-1.6, 9.58, 15.92], [0.92, 9.88, 16.6], [2.02, 7.47, 16.7], [-0.51, 7.76, 17.43], [-0.87, 11.54, 17.58], [1.66, 11.83, 18.3], [2.73, 9.41, 18.46], [0.2, 9.72, 19.17], [1.28, 7.3, 19.32], [-1.24, 7.59, 20.07], [-1.61, 11.36, 20.2], [0.92, 11.66, 20.92], [2.0, 9.24, 21.04], [-0.54, 9.54, 21.72], [0.59, 7.16, 21.97], [3.12, 7.45, 22.7], [-2.31, 11.23, 22.8], [5.65, 10.58, 2.4], [5.98, 6.79, 2.51], [8.51, 6.53, 3.26], [7.42, 8.93, 3.48], [4.9, 8.63, 4.16], [3.81, 11.04, 4.26], [6.33, 10.75, 4.99], [6.69, 6.98, 5.14], [4.16, 6.68, 5.86], [3.09, 9.1, 6.02], [5.62, 8.79, 6.73], [4.53, 11.21, 6.88], [7.06, 10.93, 7.63], [7.43, 7.15, 7.76], [4.9, 6.86, 8.48], [3.81, 9.27, 8.6], [6.36, 8.98, 9.28], [5.22, 11.36, 9.53], [2.69, 11.08, 10.26], [8.13, 7.29, 10.35], [5.62, 7.06, 11.03], [4.56, 9.4, 11.08], [7.01, 9.09, 11.86], [5.85, 11.59, 12.2], [3.19, 12.24, 13.01], [4.13, 9.78, 13.36], [7.78, 7.62, 14.03], [6.71, 10.04, 14.12], [5.22, 7.92, 14.84], [4.89, 11.71, 14.95], [2.36, 11.98, 15.7], [3.45, 9.58, 15.92], [5.97, 9.88, 16.6], [7.06, 7.47, 16.7], [4.54, 7.76, 17.43], [4.18, 11.54, 17.58], [6.7, 11.82, 18.3], [7.78, 9.41, 18.46], [5.25, 9.72, 19.17], [6.33, 7.3, 19.32], [3.8, 7.59, 20.07], [3.43, 11.36, 20.2], [5.97, 11.66, 20.92], [7.05, 9.24, 21.04], [4.5, 9.54, 21.72], [5.64, 7.16, 21.97], [8.17, 7.45, 22.7], [2.73, 11.23, 22.8], [5.15, 1.4, 12.54]]}, "run_times": ["search for forms and paths on the learned potential PET-MAD, 11 runs (96 to 169 atoms): 2 to 237 s each on 8 vCPUs (AMD EPYC, Intel Xeon).", "search for forms and paths on the learned potential PET-MAD (169 atoms): 3,597 s on 16 vCPUs (AMD EPYC).", "r²SCAN relaxations of forms, paths and saddles in the DFT code, 18 runs (168 to 169 atoms): 296 to 6,508 s each on 16 vCPUs (AMD EPYC, Intel Xeon).", "r²SCAN single point, with a search for lower electronic states, in the DFT code (168 atoms): 2,033 s on 16 vCPUs (Intel Xeon).", "PBEsol stresses of the perfect crystal, for its lattice, in the DFT code (2 atoms): 13 s on 16 vCPUs (AMD EPYC).", "PBEsol single point, with a search for lower electronic states, in the DFT code, 5 runs (168 to 169 atoms): 34 to 47 s each on one H100.", "RPBE stresses of the perfect crystal, for its lattice, in the DFT code (2 atoms): 13 s on 16 vCPUs (AMD EPYC).", "RPBE single point, with a search for lower electronic states, in the DFT code, 5 runs (168 to 169 atoms): 34 to 38 s each on one H100.", "r²SCAN single point, with a search for lower electronic states, in the DFT code, 12 runs (168 to 169 atoms): 65 to 75 s each on one H100.", "r²SCAN relaxations of forms, paths and saddles in the DFT code, 3 runs (96 to 97 atoms): 325 to 997 s each on 8 vCPUs (AMD EPYC, Intel Xeon).", "r²SCAN single point, with a search for lower electronic states, in the DFT code, 4 runs (96 to 97 atoms): 584 to 987 s each on 8 vCPUs (AMD EPYC, Intel Xeon).", "PBEsol single point, with a search for lower electronic states, in the DFT code, 4 runs (96 to 97 atoms): 355 to 1,461 s each on 8 vCPUs (AMD EPYC, Intel Xeon).", "RPBE single point, with a search for lower electronic states, in the DFT code, 4 runs (96 to 97 atoms): 338 to 732 s each on 8 vCPUs (AMD EPYC, Intel Xeon)."]}